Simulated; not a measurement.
{"property": "segregation of a dopant, solute or vacancy to a planar fault", "host": "Si", "host_structure": "diamond-cubic", "fault": "intrinsic stacking fault on (1 1 1)", "guest": "O on a site of Si, neutral", "series": ["Guests on sites of Si at the intrinsic stacking fault on (1 1 1) in diamond-cubic Si"], "definition": "A segregation energy is that of the cell with the guest at a site, less that with it at the reference, 12.2 Å from the fault's middle. A negative one means that the fault binds the guest. The record is for this charge alone, which needn't be the stable one.", "method": "r²SCAN in VASP 6.6.1, with plane waves and PAW, in a fixed periodic cell of 192 sites, in which the faults lie 25 Å apart and the guest 13.3 Å from its images. The learned potential PET-MAD, which knows no charge, relaxed 24 starts, with the guest or its neighbours pushed off each site. r²SCAN relaxed every atom, from each ideal site and from a form off it, and from six pushes of the guest or a neighbour, shaken and without symmetry. It took the PAW files Si and O, and our own optimiser moved the atoms. Any Bader charges are critic2's, on VASP's grid, and any moments are within the PAW spheres. The plane waves had a cutoff of 500 eV, with Gaussian smearing of 0.01 eV, and energies are taken to zero width. The k-mesh was 2×2×1, shifted off Γ. Each final structure was run with and without spin, unless it had closed shells and a gap of over 0.4 eV, and the lower state kept. HSE06 and PBEsol repeated the main sites as single points on r²SCAN's structures, at 500 and 500 eV. The structures were scaled by 0.999 for PBEsol, which brings the pure host to that functional's own volume. HSE06 began from r²SCAN's spin, at the one k-point (¼, ¼, ¼) and with a coarser grid for the orbitals, and its energies add r²SCAN's change from those to its own mesh and grid. There is no spin–orbit coupling, and no vibration or temperature. Neighbours are listed out to 2.87 Å, or to 1.22 times the nearest one's distance if that is more. The clean fault's and the perfect crystal's values are from smaller cells, with their own meshes and cutoffs.", "known_errors": "No segregation energy has been checked against a measurement. Wider or longer cells moved ten guests' energies by 0.003 eV (3%) on average, and at most by 0.019. A search with about three times the starts, and harder shakes, changed one of 32 cases drawn at random by over 0.01 eV: an interstitial H, by 0.08. None of those guests had a lone pair. Any checks and tests that are quoted were made in another program, our DFT code, on like cells. On 33 cases in semiconductors, the two programs' segregation energies differed on average by 0.005 eV (2%) in r²SCAN and 0.004 (2%) in HSE06, and at most by 0.04 of 1.5 eV.", "segregation_energy_on_the_site_nearest_the_fault's_middle_eV": {"r2SCAN": -0.047, "HSE06": -0.033, "PBEsol": -0.048}, "agreement": "The methods agree on the sign. They span 0.015, or 35% of their mean size.", "sites": [{"height_ang": -0.4, "segregation_energy_eV": {"r2SCAN": -0.047, "HSE06": -0.033, "PBEsol": -0.048}, "r2SCAN": {"without_the_guest": {"stacking": "hexagonal", "neighbours_ang": "3 Si at 2.358, 1 Si at 2.372"}, "neighbours_ang": "2 Si at 1.693", "move_off_the_site_ang": 0.98, "bader_charge_e": -1.7, "gap_on_a_mesh_that_misses_the_band_edges_eV": 0.7}}, {"height_ang": -2.77, "segregation_energy_eV": {"r2SCAN": 0.041, "HSE06": 0.023, "PBEsol": 0.019}, "r2SCAN": {"without_the_guest": {"stacking": "hexagonal", "neighbours_ang": "3 Si at 2.357, 1 Si at 2.372"}, "neighbours_ang": "2 Si at 1.694", "move_off_the_site_ang": 1.08, "gap_on_a_mesh_that_misses_the_band_edges_eV": 0.71}}, {"height_ang": -3.56, "segregation_energy_eV": {"r2SCAN": -0.03}, "r2SCAN": {"without_the_guest": {"stacking": "cubic", "neighbours_ang": "4 Si at 2.356"}, "neighbours_ang": "2 Si at 1.689", "move_off_the_site_ang": 1.03, "bader_charge_e": -1.7, "gap_on_a_mesh_that_misses_the_band_edges_eV": 0.7}}, {"height_ang": -5.91, "segregation_energy_eV": {"r2SCAN": 0.034}, "r2SCAN": {"without_the_guest": {"stacking": "cubic", "neighbours_ang": "4 Si at 2.355"}, "neighbours_ang": "2 Si at 1.688", "move_off_the_site_ang": 1.06, "bader_charge_e": -1.7, "gap_on_a_mesh_that_misses_the_band_edges_eV": 0.62}}, {"height_ang": -9.84, "segregation_energy_eV": {"r2SCAN": 0.002}, "r2SCAN": {"without_the_guest": {"stacking": "cubic", "neighbours_ang": "4 Si at 2.355"}, "neighbours_ang": "2 Si at 1.688", "move_off_the_site_ang": 1.05, "bader_charge_e": -1.7, "gap_on_a_mesh_that_misses_the_band_edges_eV": 0.62}}, {"height_ang": -12.19, "role": "the reference", "stands_at_eV": 0.0, "r2SCAN": {"without_the_guest": {"stacking": "cubic", "neighbours_ang": "4 Si at 2.355"}, "neighbours_ang": "2 Si at 1.689", "move_off_the_site_ang": 1.05, "bader_charge_e": -1.7, "gap_on_a_mesh_that_misses_the_band_edges_eV": 0.62}}], "change_in_the_fault's_energy_for_each_percent_of_those_sites_mJ_per_m2": {"about": "It's an estimate for dilute guests spread at random, with no segregation. One part sums the energies on the 8 atomic planes of Si nearest the fault, and is uncertain by about 0.5, from the reference alone. The other is from the fault's own stress, as each per cent changes the lattice by −0.197%, taken as alike along all axes.", "r2SCAN": -2.5, "its_parts": {"from_the_sites": -0.1, "from_the_lattice": -2.5}}, "relaxation_volume_at_the_reference_from_the_cell's_pressure_r2SCAN_ang3": -11.9, "clean_fault_r2SCAN": {"energy_mJ_per_m2": 55.2, "expansion_along_the_normal_ang": 0.042, "volume_for_each_site_ang3": 20.16}, "perfect_crystal_r2SCAN": {"space_group": "Fd-3m (227)", "unstrained_cell_to_which_the_indices_refer": {"a_ang": 5.44, "b_ang": 5.44, "c_ang": 5.44, "alpha": 90.0, "beta": 90.0, "gamma": 90.0}, "bulk_modulus_at_fixed_shape_and_sites_GPa": 98, "unstrained_gap_on_its_own_denser_mesh_eV": 0.78}, "structures_r2SCAN": {"about": "The atoms are those nearest the guest, in Å from it, with z along the fault's normal.", "cell_ang": [[11.54, -6.663, 0.0], [0.0, 13.325, 0.0], [0.0, 0.0, 25.168]], "at_a_height_of_-0.4_ang": ["O 0.000 0.000 0.000", "Si 0.001 0.523 -1.609", "Si 0.002 -1.323 1.057", "Si -1.827 1.993 1.425", "Si 1.832 1.993 1.425", "Si 0.001 -1.556 -2.655", "Si -1.941 -2.541 0.532", "Si 1.945 -2.539 0.531", "Si -1.858 1.808 -2.454", "Si 1.861 1.808 -2.454", "Si -1.945 -2.605 -1.832", "Si 1.947 -2.605 -1.832", "Si 0.003 -1.291 3.533", "Si -3.744 0.824 0.598", "Si 3.748 0.824 0.597", "Si -3.842 0.760 -1.768", "Si 3.845 0.760 -1.768", "Si -3.841 -1.405 1.358", "Si 3.845 -1.404 1.358"], "at_the_reference": ["O 0.000 0.000 0.000", "Si 0.002 0.556 1.595", "Si 0.001 -1.304 -1.074", "Si -1.702 2.055 -1.455", "Si 1.706 2.055 -1.455", "Si -1.955 -2.497 -0.567", "Si 1.958 -2.495 -0.567", "Si -1.946 -0.328 2.553", "Si 1.950 -0.328 2.552", "Si -1.959 -2.545 1.781", "Si 1.963 -2.545 1.781", "Si 0.002 2.893 2.342", "Si 0.002 -1.219 -3.531", "Si -3.672 0.895 -0.631", "Si 3.676 0.895 -0.630", "Si -3.819 0.830 1.725", "Si 3.822 0.830 1.726", "Si -3.830 -1.338 -1.384", "Si 3.834 -1.338 -1.384"]}, "run_times": ["r²SCAN relaxation of the perfect crystal, in VASP (2 atoms): 40 s on 16 vCPUs (AMD EPYC).", "r²SCAN relaxation of a fault, with single points of it and of the perfect crystal, in VASP (16 atoms): 158 s on 32 vCPUs (AMD EPYC).", "a search of a guest's sites and forms on the learned potential PET-MAD (192 atoms): 147 s on 16 vCPUs (AMD EPYC).", "r²SCAN runs of the wide cell without a guest, in VASP, 2 runs (192 atoms): 1,103 to 1,831 s each on 32 vCPUs (AMD EPYC).", "r²SCAN relaxation and single point of a guest at one site, in VASP, 48 runs (192 atoms): 3,061 to 21,639 s each on 32 vCPUs (AMD EPYC, Intel Xeon).", "HSE06 single points on r²SCAN's structures, in VASP, 3 runs (192 atoms): 1,988 to 2,083 s each on 32 vCPUs (AMD EPYC).", "PBEsol search for the perfect crystal's volume, in VASP (2 atoms): 10 s on 16 vCPUs (Intel Xeon).", "PBEsol single points on r²SCAN's structures, in VASP, 3 runs (192 atoms): 502 to 602 s each on 32 vCPUs (AMD EPYC)."]}